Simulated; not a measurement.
{"series": "The (101) films of MoSi2 (C11b) with both faces ending in Si that, as cut, lies 0.99 Å above the next layer, of Mo", "what_changes": "the thickness", "about": "These values are gathered from the members' own records, and the series may have further members that aren't given here. A pair of members is compared in the methods that have both. The methods disagree on it if two put it in opposite orders, each by more than any stated margin, and it's otherwise too close to tell if one is within that margin. Signs are counted likewise. A percentage is null where the mean size is within the margin. Agreement between methods doesn't show that they're right.", "quantities": [{"quantity": "the ballistic conductance per area along [010], in 1/(fΩ m²)", "methods_and_checks": ["Plane-wave DFT in VASP, for perfect, free-standing cuts through the crystal, relaxed in r²SCAN in their shortest repeat, and scaled to each other method's lattice. PBEsol+SOC has spin–orbit coupling. Sizes are nominal. The ballistic conductance counts the open channels at 300 K, and isn't a resistivity. It hasn't been checked against measurements."], "members": [{"member": "0.59 nm, of Mo2Si4", "r²SCAN": 0.651, "PBEsol": 0.672, "RPBE": 0.641, "PBEsol+SOC": 0.672}, {"member": "1.19 nm, of Mo4Si8", "r²SCAN": 0.488, "PBEsol": 0.497, "RPBE": 0.486, "PBEsol+SOC": 0.493}, {"member": "1.78 nm, of Mo6Si12", "r²SCAN": 0.351, "PBEsol": 0.358, "RPBE": 0.345, "PBEsol+SOC": 0.355}, {"member": "2.96 nm, of Mo10Si20", "r²SCAN": 0.263, "PBEsol": 0.269, "RPBE": 0.258, "PBEsol+SOC": 0.266}], "agreement": {"margin": 0.003, "all methods": {"on_each_member's_sign": {"agree": 4, "disagree": 0}, "on_each_pair's_order": {"agree": 6, "disagree": 0}}, "PBEsol against r²SCAN": {"on_each_member's_sign": {"agree": 4, "disagree": 0}, "on_each_pair's_order": {"agree": 6, "disagree": 0}, "mean_difference": 0.0108, "mean_absolute_difference_as_percent_of_the_mean_size": 2.5, "mean_absolute_difference_in_changes_between_members_as_percent_of_their_mean_size": 3.6}, "RPBE against r²SCAN": {"on_each_member's_sign": {"agree": 4, "disagree": 0}, "on_each_pair's_order": {"agree": 6, "disagree": 0}, "mean_difference": -0.00575, "mean_absolute_difference_as_percent_of_the_mean_size": 1.3, "mean_absolute_difference_in_changes_between_members_as_percent_of_their_mean_size": 1.9}, "PBEsol+SOC against r²SCAN": {"on_each_member's_sign": {"agree": 4, "disagree": 0}, "on_each_pair's_order": {"agree": 6, "disagree": 0}, "mean_difference": 0.00825, "mean_absolute_difference_as_percent_of_the_mean_size": 1.9, "mean_absolute_difference_in_changes_between_members_as_percent_of_their_mean_size": 4.2}}}, {"quantity": "the ballistic conductance per area along [1-1-1], in 1/(fΩ m²)", "methods_and_checks": ["Plane-wave DFT in VASP, for perfect, free-standing cuts through the crystal, relaxed in r²SCAN in their shortest repeat, and scaled to each other method's lattice. PBEsol+SOC has spin–orbit coupling. Sizes are nominal. The ballistic conductance counts the open channels at 300 K, and isn't a resistivity. It hasn't been checked against measurements."], "members": [{"member": "0.59 nm, of Mo2Si4", "r²SCAN": 0.605, "PBEsol": 0.593, "RPBE": 0.594, "PBEsol+SOC": 0.591}, {"member": "1.19 nm, of Mo4Si8", "r²SCAN": 0.408, "PBEsol": 0.415, "RPBE": 0.409, "PBEsol+SOC": 0.409}, {"member": "1.78 nm, of Mo6Si12", "r²SCAN": 0.302, "PBEsol": 0.309, "RPBE": 0.301, "PBEsol+SOC": 0.306}, {"member": "2.96 nm, of Mo10Si20", "r²SCAN": 0.224, "PBEsol": 0.23, "RPBE": 0.224, "PBEsol+SOC": 0.228}], "agreement": {"margin": 0.004, "all methods": {"on_each_member's_sign": {"agree": 4, "disagree": 0}, "on_each_pair's_order": {"agree": 6, "disagree": 0}}, "PBEsol against r²SCAN": {"on_each_member's_sign": {"agree": 4, "disagree": 0}, "on_each_pair's_order": {"agree": 6, "disagree": 0}, "mean_difference": 0.002, "mean_absolute_difference_as_percent_of_the_mean_size": 2.1, "mean_absolute_difference_in_changes_between_members_as_percent_of_their_mean_size": 4.6}, "RPBE against r²SCAN": {"on_each_member's_sign": {"agree": 4, "disagree": 0}, "on_each_pair's_order": {"agree": 6, "disagree": 0}, "mean_difference": -0.00275, "mean_absolute_difference_as_percent_of_the_mean_size": 0.8, "mean_absolute_difference_in_changes_between_members_as_percent_of_their_mean_size": 3.0}, "PBEsol+SOC against r²SCAN": {"on_each_member's_sign": {"agree": 4, "disagree": 0}, "on_each_pair's_order": {"agree": 6, "disagree": 0}, "mean_difference": -0.00125, "mean_absolute_difference_as_percent_of_the_mean_size": 1.5, "mean_absolute_difference_in_changes_between_members_as_percent_of_their_mean_size": 4.6}}}, {"quantity": "the excess energy over the bulk and any surplus element, for the nominal surface, as a mean of both faces, in J/m²", "methods_and_checks": ["Plane-wave DFT in VASP, for perfect, free-standing cuts through the crystal, relaxed in r²SCAN in their shortest repeat, and scaled to each other method's lattice. PBEsol+SOC has spin–orbit coupling. Sizes are nominal. The ballistic conductance counts the open channels at 300 K, and isn't a resistivity. It hasn't been checked against measurements."], "members": [{"member": "0.59 nm, of Mo2Si4", "r²SCAN": 2.36, "PBEsol": 2.55, "RPBE": 2.07}, {"member": "1.19 nm, of Mo4Si8", "r²SCAN": 2.35, "PBEsol": 2.53, "RPBE": 2.05}, {"member": "1.78 nm, of Mo6Si12", "r²SCAN": 2.33, "PBEsol": 2.51, "RPBE": 2.04}, {"member": "2.96 nm, of Mo10Si20", "r²SCAN": 2.33, "PBEsol": 2.51, "RPBE": 2.03}], "agreement": {"margin": 0.03, "all methods": {"on_each_member's_sign": {"agree": 4, "disagree": 0}, "on_each_pair's_order": {"agree": 0, "disagree": 0, "too_close_to_tell": 6}}, "PBEsol against r²SCAN": {"on_each_member's_sign": {"agree": 4, "disagree": 0}, "on_each_pair's_order": {"agree": 0, "disagree": 0, "too_close_to_tell": 6}, "mean_difference": 0.182, "mean_absolute_difference_as_percent_of_the_mean_size": 7.8, "mean_absolute_difference_in_changes_between_members_as_percent_of_their_mean_size": null}, "RPBE against r²SCAN": {"on_each_member's_sign": {"agree": 4, "disagree": 0}, "on_each_pair's_order": {"agree": 0, "disagree": 0, "too_close_to_tell": 6}, "mean_difference": -0.295, "mean_absolute_difference_as_percent_of_the_mean_size": 12.6, "mean_absolute_difference_in_changes_between_members_as_percent_of_their_mean_size": null}}}]}